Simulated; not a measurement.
{"formula": "Y6CuBr10", "space_group": "P-1", "property": "plasma frequency and Fermi velocity", "method": {"name": "r²SCAN+rVV10", "program": "The DFT code and BoltzTraP2 26.3.1", "known_error": "In our tests on 28 metals, its plasma frequencies missed the measured ones by 13% in the median and were mostly too high, most of all in the magnets Fe and FeSn, at 1.7 and 2.6 times the measured."}, "notes": ["BoltzTraP2 interpolated the bands from 242 irreducible k-points. The sums over the Fermi surface are at 300 K, without spin–orbit coupling. The plasma frequency is Drude's, unscreened. All electrons are taken to have one mean free path λ, which isn't calculated. Correlations that make electrons heavier are left out."], "values": {"plasma_frequency_eV": 1.53, "rms_fermi_velocity_1e5_m_per_s": 2.81, "resistivity_times_mean_free_path_1e-16_ohm_m2": 62.1, "lowest_plasma_frequency_eV": 1.1, "highest_plasma_frequency_eV": 1.83, "resistivity_times_mean_free_path_along_best_axis_1e-16_ohm_m2": 45.0, "resistivity_times_mean_free_path_along_worst_axis_1e-16_ohm_m2": 108}, "structure": {"cell": {"a": 7.089, "b": 8.965, "c": 8.985, "alpha": 108.26, "beta": 97.15, "gamma": 105.64}, "sites": [["Y", "2i", 0.027, 0.6944, 0.9039], ["Y", "2i", 0.123, 0.0404, 0.7438], ["Y", "2i", 0.3761, 0.1399, 0.1802], ["Cu", "1a", 0, 0, 0], ["Br", "2i", 0.0897, 0.3694, 0.8175], ["Br", "2i", 0.1976, 0.7265, 0.6335], ["Br", "2i", 0.2723, 0.0874, 0.4641], ["Br", "2i", 0.3714, 0.4669, 0.2757], ["Br", "2i", 0.449, 0.8141, 0.0918]], "relaxed_in": "r²SCAN+rVV10", "starting_structure": "a guess, made by putting other elements into another crystal's structure, and relaxing or resizing it with learned potentials"}, "ground_state": {"method": "r²SCAN+rVV10", "program": "dft", "energy_above_hull_meV_per_atom": 4, "magnetic_order": "none"}, "notes_on_the_results": {"notes": ["The plasma frequency is 1.83 eV at 18° from a, 1.56 at 4° from [01−1] and 1.10 at 7° from [111], with a root mean square of 1.53. On their own k-mesh, these sums have 0.34 states per eV and atom at the Fermi level.", "The resistivity times λ is 45.0 × 10⁻¹⁶ Ω m² at 18° from a, 59.4 at 5° from [01−1] and 108 at 7° from [111], with a harmonic mean of 62.1."]}, "run_times": {"this_property": ["r²SCAN+rVV10 single point with band energies, 3 runs (17 atoms, 96 k-points): from 36 s (bands at 88 k-points) to 71 s (bands at 320 k-points) on 16 vCPUs (Intel Xeon), summing to 2.6 min.", "BoltzTraP2, band interpolation and Boltzmann transport, 2 runs (17 atoms, 3 bands): 2 s (88 irreducible k-points) and 2 s (242 irreducible k-points) on 4 vCPUs (AMD EPYC).", "Together these used 41 vCPU-minutes."]}}